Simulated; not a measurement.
{"formula": "Fr2EuBr4", "space_group": "I4/mmm", "property": "effective masses", "method": {"name": "r²SCAN+rVV10 without spin–orbit coupling or phonons, as the bare bands' conductivity masses, averaged over each edge's carriers at 300 K", "program": "The DFT code and BoltzTraP2 26.3.1"}, "notes": ["A carrier's mass is the harmonic mean over directions.", "The distance to the next band is the least at one k-point, among the states within 0.1 eV of the edge.", "A density-of-states mass is that of one band with both spins which would hold as many carriers.", "Spin–orbit coupling on its heavy atoms can change the masses markedly.", "Spin–orbit coupling splits a degenerate valence top, and can make the holes' density-of-states mass lighter.", "The moments are held in their order, which a real crystal may have lost at 300 K. Another order, even of nearly the same energy, can halve or double a heavy mass.", "Values are capped at 50 mₑ. A heavier mass is only rough, and the interpolation's noise can make it far too light.", "r²SCAN+rVV10 puts europium's filled 4f states too high, so the holes here may be theirs where a real crystal's aren't.", "The remaining notes are on the crystal's structure and ground state.", "Nearly all the compounds of Fr from which the hull is built are copies of like elements' compounds, so a missing competing phase is likelier than usual.", "r²SCAN can make the volume of a compound of divalent Eu 5% too small.", "r²SCAN puts europium's filled 4f states too high, so the real gap may be much wider than r²SCAN's.", "With spin–orbit coupling a gap in r²SCAN+rVV10 is usually too narrow, so it needn't be nearer the real one than the gap without.", "r²SCAN+rVV10 can choose the wrong magnetic order, or give one to a crystal that really has none."], "caution": "Some of these results are doubtful; see the notes after them.", "values": {"electron_mass_mₑ": 0.35, "electron_masses_by_direction_mₑ": {"in the ab plane": 0.35, "along c": 0.36}, "electron_density_of_states_mass_mₑ": 0.24, "effective_density_of_conduction_states_at_300_K_per_cm3": 2.9e+18, "conduction_bottom_at": "Γ", "distance_to_the_next_conduction_band_of_its_spin_eV": 0.2, "distance_to_the_conduction_bottom_of_the_other_spin_eV": 0.05, "hole_mass_mₑ": 24, "hole_masses_by_direction_mₑ": {"in the ab plane": 16, "along c": "over 50"}, "hole_density_of_states_mass_mₑ": 17, "effective_density_of_valence_states_at_300_K_per_cm3": 1.8e+21, "valence_top_at": "Γ", "distance_to_the_next_valence_band_of_its_spin_eV": 0.0, "distance_to_the_valence_top_of_the_other_spin_eV": "over 3"}, "structure": {"cell": {"a": 5.827, "c": 18.314}, "sites": [["Fr", "4e", 0, 0, 0.3594], ["Eu", "2a", 0, 0, 0], ["Br", "4c", 0, 0.5, 0], ["Br", "4e", 0, 0, 0.1628]], "relaxed_in": "r²SCAN+rVV10", "starting_structure": "a guess, made by putting other elements into another crystal's structure, with its cell estimated from like compounds, by learned potentials and a fit to DFT's volumes"}, "ground_state": {"method": "r²SCAN+rVV10", "program": "dft", "energy_above_hull_meV_per_atom": 28, "magnetic_order": "ferromagnetic", "kind_of_order_is_decided_in_this_method": false}, "notes_on_the_results": {"notes": ["Holes, whose edge lies at Γ: 16.4 mₑ in the ab plane and 1200 along c, with a harmonic mean of 24.5. Their density-of-states mass, that of one band with both spins which would hold as many carriers as all their valleys do, is 17.1 mₑ. Three bands of one spin meet at the edge, to within 5 meV. The other spin's edge lies about 3.78 eV lower.", "The gap of these bands, 0.79 eV, is well under HSE06's, 2.72, so their edges may be other states than the real ones, or have other shapes.", "The remaining notes are on the crystal's structure and ground state.", "The magnetic order is undecided, since the lowest states are too close to rank with confidence."], "on_the_method": {"known_error": "We have no test on magnets or on bands as narrow as its holes', whose masses depend strongly on the functional, and whose real carriers often hop as small polarons."}}, "run_times": {"this_property": ["r²SCAN+rVV10 single point with band energies, 6 runs (7 atoms, 128 k-points, spin-polarised): from 21 s (bands at 19 k-points) to 1.8 min (bands at 320 k-points) on 16 vCPUs (Intel Xeon), summing to 5.8 min.", "BoltzTraP2, band interpolation and Boltzmann transport (7 atoms, 10 bands, 154 irreducible k-points): 7 s on 4 vCPUs (AMD EPYC).", "Together these used 92 vCPU-minutes."]}}